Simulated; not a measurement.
{"series": "Mn clusters on Ta(110)", "what_changes": "the number of atoms", "about": "These values are gathered from the members' own records, and the series may have further members that aren't given here. A pair of members is compared in the methods that have both. The methods disagree on it if two put it in opposite orders, each by more than any stated margin, and it's otherwise too close to tell if one is within that margin. Signs are counted likewise. A percentage is null where the mean size is within the margin. Agreement between methods doesn't show that they're right.", "quantities": [{"quantity": "binding of the last atom, against a lone adatom, in eV", "methods_and_checks": ["Slab DFT in our DFT code, on the lowest flat and heaped clusters that a search with learned potentials and DFT found. Each semilocal method relaxed those, and any hybrid's or VASP's values are single points. A positive binding is a gain. One that breaks or much stretches a bond of the slab counts as reacted, and is used only where no other was found, or where most clusters react. A cluster is heaped if an atom sits on top of others, or stands over 1.2 Å above one and clearly further from the slab, so an upright one counts. Any other is called flat, and can be tilted, puckered or even three-dimensional. Either may be a saddle. This method missed our own marks against measurements. In r²SCAN+rVV10, dimers' binding on metals had a median error of 47% (0.09 eV; always guessing the measured median gives 34%), too strong in 6 of 14, with the right sign in 10 of 11 changes over 0.1 eV. Lone atoms' binding, nearly all on metals, had a median error of 26% (0.53 eV; always guessing the measured median gives 15%), too strong in 21 of 26, with the right sign in 48 of 62 changes over 0.1 eV. Whether the flat cluster of six is the lower gave the observed wetting in 50 of 59 pairs, and wrongly said 'wets' in 9 and 'does not wet' in 0, while guessing that metals alone are wetted gets 50. No nitride, silica or passivated face was among these. The search can miss a form's lowest cluster, and the slab, its mesh or a sheet's cell can be too small. A search of twice the effort from another seed, on 25 random pairs whose surface mostly stays intact, ended over 0.1 eV lower for 8 of 129 structures and as much higher for 1 (by at most 1.2 eV, or 11% of that one's binding against free atoms). It found 6 forms that the first hadn't, and missed 3. With a denser mesh (and a metal one layer thicker) or a wider sheet, the binding per atom of 12 clusters of four against free atoms moved by at most 0.09 eV (2%). Heaped less flat moved by at most 0.11 eV (10% of its mean size), but for one case whose new search missed the lowest heap, by 2.0 eV."], "members": [{"member": "2 atoms", "r²SCAN+rVV10": 0.04, "RPBE": 0.06, "PBEsol": 0.19}, {"member": "3 atoms", "r²SCAN+rVV10": 0.16, "RPBE": 0.19, "PBEsol": 0.32}, {"member": "4 atoms", "r²SCAN+rVV10": 0.13, "RPBE": 0.13, "PBEsol": 0.26}, {"member": "5 atoms", "r²SCAN+rVV10": 0.17, "RPBE": 0.16, "PBEsol": 0.43}, {"member": "6 atoms", "r²SCAN+rVV10": 0.24, "RPBE": 0.2, "PBEsol": 0.55}], "agreement": {"margin": 0.05, "all methods": {"on_each_member's_sign": {"agree": 4, "disagree": 0, "too_close_to_tell": 1}, "on_each_pair's_order": {"agree": 5, "disagree": 0, "too_close_to_tell": 5}}, "RPBE against r²SCAN+rVV10": {"on_each_member's_sign": {"agree": 4, "disagree": 0, "too_close_to_tell": 1}, "on_each_pair's_order": {"agree": 5, "disagree": 0, "too_close_to_tell": 5}, "mean_difference": 0.0, "mean_absolute_difference_as_percent_of_the_mean_size": 13.5, "mean_absolute_difference_in_changes_between_members_as_percent_of_their_mean_size": 38.6}, "PBEsol against r²SCAN+rVV10": {"on_each_member's_sign": {"agree": 4, "disagree": 0, "too_close_to_tell": 1}, "on_each_pair's_order": {"agree": 7, "disagree": 0, "too_close_to_tell": 3}, "mean_difference": 0.202, "mean_absolute_difference_as_percent_of_the_mean_size": 136.5, "mean_absolute_difference_in_changes_between_members_as_percent_of_their_mean_size": 106.8}}}, {"quantity": "heaped less flat, for the whole cluster (positive if flat is lower), in eV", "methods_and_checks": ["Slab DFT in our DFT code, on the lowest flat and heaped clusters that a search with learned potentials and DFT found. Each semilocal method relaxed those, and any hybrid's or VASP's values are single points. A positive binding is a gain. One that breaks or much stretches a bond of the slab counts as reacted, and is used only where no other was found, or where most clusters react. A cluster is heaped if an atom sits on top of others, or stands over 1.2 Å above one and clearly further from the slab, so an upright one counts. Any other is called flat, and can be tilted, puckered or even three-dimensional. Either may be a saddle. This method missed our own marks against measurements. In r²SCAN+rVV10, dimers' binding on metals had a median error of 47% (0.09 eV; always guessing the measured median gives 34%), too strong in 6 of 14, with the right sign in 10 of 11 changes over 0.1 eV. Lone atoms' binding, nearly all on metals, had a median error of 26% (0.53 eV; always guessing the measured median gives 15%), too strong in 21 of 26, with the right sign in 48 of 62 changes over 0.1 eV. Whether the flat cluster of six is the lower gave the observed wetting in 50 of 59 pairs, and wrongly said 'wets' in 9 and 'does not wet' in 0, while guessing that metals alone are wetted gets 50. No nitride, silica or passivated face was among these. The search can miss a form's lowest cluster, and the slab, its mesh or a sheet's cell can be too small. A search of twice the effort from another seed, on 25 random pairs whose surface mostly stays intact, ended over 0.1 eV lower for 8 of 129 structures and as much higher for 1 (by at most 1.2 eV, or 11% of that one's binding against free atoms). It found 6 forms that the first hadn't, and missed 3. With a denser mesh (and a metal one layer thicker) or a wider sheet, the binding per atom of 12 clusters of four against free atoms moved by at most 0.09 eV (2%). Heaped less flat moved by at most 0.11 eV (10% of its mean size), but for one case whose new search missed the lowest heap, by 2.0 eV."], "members": [{"member": "5 atoms", "r²SCAN+rVV10": 1.31, "RPBE": 1.0, "PBEsol": 0.96}, {"member": "6 atoms", "r²SCAN+rVV10": 1.32, "RPBE": 1.0, "PBEsol": 1.13}], "agreement": {"margin": 0.05, "all methods": {"on_each_member's_sign": {"agree": 2, "disagree": 0}, "on_each_pair's_order": {"agree": 0, "disagree": 0, "too_close_to_tell": 1}}, "RPBE against r²SCAN+rVV10": {"on_each_member's_sign": {"agree": 2, "disagree": 0}, "on_each_pair's_order": {"agree": 0, "disagree": 0, "too_close_to_tell": 1}, "mean_difference": -0.315, "mean_absolute_difference_as_percent_of_the_mean_size": 24.0, "mean_absolute_difference_in_changes_between_members_as_percent_of_their_mean_size": null}, "PBEsol against r²SCAN+rVV10": {"on_each_member's_sign": {"agree": 2, "disagree": 0}, "on_each_pair's_order": {"agree": 0, "disagree": 0, "too_close_to_tell": 1}, "mean_difference": -0.27, "mean_absolute_difference_as_percent_of_the_mean_size": 20.5, "mean_absolute_difference_in_changes_between_members_as_percent_of_their_mean_size": null}}}]}